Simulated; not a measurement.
{"series": "Defects on a site of Sn in rutile SnO2, at the charge -1", "what_changes": "the guest", "about": "These values are gathered from the members' own records, and the series may have further members that aren't given here. A pair of members is compared in the methods that have both. The methods disagree on it if two put it in opposite orders, each by more than any stated margin, and it's otherwise too close to tell if one is within that margin. Signs are counted likewise. A percentage is null where the mean size is within the margin. Agreement between methods doesn't show that they're right.", "quantities": [{"quantity": "the relaxation volume with the Fermi level tied to the valence band's edge, in Å³", "methods_and_checks": ["Plane-wave PAW DFT, from supercells' stresses, with each method on its own lattice. Against measurements, and as a share of their mean size, HSE06 missed the volumes of 12 dopants in Si, Ge, GaAs and diamond by 20% on average, the pressure shifts of 16 levels in Si, Ge, GaAs and InP by 19%, and the traceless dipoles of 6 defects in Si and diamond by 26%, with every clear sign right. Most of those levels' shifts are largely the band's own. No other host was checked, and so no oxide or nitride."], "members": [{"member": "Ag on a site of Sn", "HSE06": 3.7, "DD-r²SCAN": 3.5, "r²SCAN": 4.1}, {"member": "Al on a site of Sn", "HSE06": -7.4, "DD-r²SCAN": -7.1, "r²SCAN": -7.6, "HSEsol": -7.2}, {"member": "Au on a site of Sn", "HSE06": 5.3, "DD-r²SCAN": 5.2, "r²SCAN": 5.7}, {"member": "Bi on a site of Sn", "HSE06": 15.3, "DD-r²SCAN": 15.0, "r²SCAN": 15.5}, {"member": "Ca on a site of Sn", "HSE06": 12.5, "DD-r²SCAN": 12.3, "HSEsol": 11.8}, {"member": "Cd on a site of Sn", "HSE06": 7.1, "DD-r²SCAN": 6.2, "r²SCAN": 7.1}, {"member": "Co on a site of Sn", "HSE06": -3.8, "DD-r²SCAN": -3.7, "r²SCAN": -3.6, "HSEsol": -3.9}, {"member": "Cr on a site of Sn", "HSE06": -3.9, "DD-r²SCAN": -3.5, "r²SCAN": -4.0}, {"member": "Cu on a site of Sn", "HSE06": -4.4, "DD-r²SCAN": -4.7, "r²SCAN": -4.3, "HSEsol": -4.7}, {"member": "Fe on a site of Sn", "HSE06": -2.0, "DD-r²SCAN": -1.9, "r²SCAN": -2.1}, {"member": "Ga on a site of Sn", "HSE06": -3.9, "DD-r²SCAN": -3.9, "r²SCAN": -4.1, "HSEsol": -4.0}, {"member": "Hg on a site of Sn", "HSE06": 7.6, "DD-r²SCAN": 7.3, "r²SCAN": 7.8}, {"member": "In on a site of Sn", "HSE06": 4.9, "DD-r²SCAN": 4.8, "r²SCAN": 4.8, "HSEsol": 4.6}, {"member": "Mg on a site of Sn", "HSE06": 2.0, "DD-r²SCAN": 1.9, "HSEsol": 1.6}, {"member": "Mn on a site of Sn", "HSE06": -2.4, "DD-r²SCAN": -2.6, "r²SCAN": -2.2}, {"member": "Ni on a site of Sn", "HSE06": -4.4, "DD-r²SCAN": -4.4, "r²SCAN": -4.2}, {"member": "Pd on a site of Sn", "HSE06": 0.0, "DD-r²SCAN": 0.1, "r²SCAN": 0.4, "HSEsol": -0.4}, {"member": "Rh on a site of Sn", "HSE06": -2.2, "DD-r²SCAN": -1.7, "r²SCAN": -1.7}, {"member": "Sc on a site of Sn", "HSE06": 2.4, "DD-r²SCAN": 2.6, "r²SCAN": 2.4, "HSEsol": 2.3}, {"member": "Y on a site of Sn", "HSE06": 10.2, "DD-r²SCAN": 10.3, "r²SCAN": 10.3, "HSEsol": 9.9}, {"member": "Zn on a site of Sn", "HSE06": 3.1, "DD-r²SCAN": 2.7, "HSEsol": 2.4}, {"member": "vanadium on a site of Sn", "HSE06": -2.6, "DD-r²SCAN": -2.2, "r²SCAN": -2.6}], "agreement": {"margin": 0.7, "all methods": {"on_each_member's_sign": {"agree": 21, "disagree": 0, "too_close_to_tell": 1}, "on_each_pair's_order": {"agree": 209, "disagree": 0, "too_close_to_tell": 22}}, "DD-r²SCAN against HSE06": {"on_each_member's_sign": {"agree": 21, "disagree": 0, "too_close_to_tell": 1}, "on_each_pair's_order": {"agree": 210, "disagree": 0, "too_close_to_tell": 21}, "mean_difference": -0.0409, "mean_absolute_difference_as_percent_of_the_mean_size": 4.8, "mean_absolute_difference_in_changes_between_members_as_percent_of_their_mean_size": 5.1}, "r²SCAN against HSE06": {"on_each_member's_sign": {"agree": 18, "disagree": 0, "too_close_to_tell": 1}, "on_each_pair's_order": {"agree": 152, "disagree": 0, "too_close_to_tell": 19}, "mean_difference": 0.116, "mean_absolute_difference_as_percent_of_the_mean_size": 3.9, "mean_absolute_difference_in_changes_between_members_as_percent_of_their_mean_size": 3.6}, "HSEsol against HSE06": {"on_each_member's_sign": {"agree": 10, "disagree": 0, "too_close_to_tell": 1}, "on_each_pair's_order": {"agree": 50, "disagree": 0, "too_close_to_tell": 5}, "mean_difference": -0.291, "mean_absolute_difference_as_percent_of_the_mean_size": 6.6, "mean_absolute_difference_in_changes_between_members_as_percent_of_their_mean_size": 4.2}}}]}